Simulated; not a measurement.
{"series": "Adsorption of ammonia and the methylamines on bare NiSi(010), in the setting Pnma, whose b is the shortest axis", "what_changes": "the number of methyl groups", "about": "These values are gathered from the members' own records, and the series may have further members that aren't given here. A pair of members is compared in the methods that have both. The methods disagree on it if two put it in opposite orders, each by more than any stated margin, and it's otherwise too close to tell if one is within that margin. Signs are counted likewise. A percentage is null where the mean size is within the margin. Agreement between methods doesn't show that they're right.", "quantities": [{"quantity": "adsorption energy, in eV", "methods_and_checks": ["Plane-wave PAW DFT, with one adsorbate in a periodic slab's cell. A learned potential proposed the poses, r²SCAN+rVV10 relaxed the best, and the other functionals took its lowest structure, which they relaxed again on metals and left as it was elsewhere, so another form may be lower in them. Each value is for the lowest structure found in which the adsorbate stays whole, counted from the clean slab and the free adsorbate, and is negative for binding. A member that reacted in every start, or in effect in its lowest structure, is missing. Reactions weren't searched for and no barrier was calculated, so a member with no remark on a lower product may be only metastable too. Members can also differ in their cell, as each one's coverage shows, and unlike surfaces in their slab's thickness and in how fully they're ended."], "members": [{"member": "NH3", "note": "0.9 per nm²; N bonded to the surface's Si at 1.95 Å; counted from a metastable form of the clean slab; its class is unchecked against measurements", "r²SCAN+rVV10": -1.31, "rev-vdW-DF2": -1.13, "vdW-DF2": -0.74, "RPBE": -0.7}, {"member": "MeNH2", "note": "0.9 per nm²; N bonded to the surface's Si at 1.93 Å; counted from a metastable form of the clean slab; its class is unchecked against measurements", "r²SCAN+rVV10": -1.64, "rev-vdW-DF2": -1.44, "vdW-DF2": -1.01, "RPBE": -0.85}, {"member": "HNMe2", "note": "0.9 per nm²; N bonded to the surface's Si at 1.96 Å; counted from a metastable form of the clean slab; its class is unchecked against measurements; its own record has a doubt", "r²SCAN+rVV10": -1.77, "rev-vdW-DF2": -1.56, "vdW-DF2": -1.03}, {"member": "NMe3", "note": "0.9 per nm²; N bonded to the surface's Si at 2.05 Å; counted from another form of the clean slab, 0.09 eV below its first in r²SCAN+rVV10; its class is unchecked against measurements", "r²SCAN+rVV10": -1.5, "rev-vdW-DF2": -1.35, "vdW-DF2": -0.94}], "agreement": {"margin": 0.05, "all methods": {"on_each_member's_sign": {"agree": 4, "disagree": 0}, "on_each_pair's_order": {"agree": 5, "disagree": 0, "too_close_to_tell": 1}}, "rev-vdW-DF2 against r²SCAN+rVV10": {"on_each_member's_sign": {"agree": 4, "disagree": 0}, "on_each_pair's_order": {"agree": 6, "disagree": 0}, "mean_difference": 0.185, "mean_absolute_difference_as_percent_of_the_mean_size": 11.9, "mean_absolute_difference_in_changes_between_members_as_percent_of_their_mean_size": 13.2}, "vdW-DF2 against r²SCAN+rVV10": {"on_each_member's_sign": {"agree": 4, "disagree": 0}, "on_each_pair's_order": {"agree": 5, "disagree": 0, "too_close_to_tell": 1}, "mean_difference": 0.625, "mean_absolute_difference_as_percent_of_the_mean_size": 40.2, "mean_absolute_difference_in_changes_between_members_as_percent_of_their_mean_size": 39.5}, "RPBE against r²SCAN+rVV10": {"on_each_member's_sign": {"agree": 2, "disagree": 0}, "on_each_pair's_order": {"agree": 1, "disagree": 0}, "mean_difference": 0.7, "mean_absolute_difference_as_percent_of_the_mean_size": 47.5, "mean_absolute_difference_in_changes_between_members_as_percent_of_their_mean_size": 54.5}}}]}